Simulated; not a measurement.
{"property": "segregation of a dopant, solute or vacancy to a planar fault", "host": "ZnTe", "host_structure": "zinc-blende", "fault": "intrinsic stacking fault on (1 1 1)", "guest": "Ga on a site of Zn, at a charge of +1", "series": ["Guests on sites of Zn at the intrinsic stacking fault on (1 1 1) in zinc-blende ZnTe"], "definition": "A segregation energy is that of the cell with the guest at a site, less that with it at the reference, 13.7 Å from the fault's middle. A negative one means that the fault binds the guest. The cell has a uniform background of opposite charge, and no free carriers. The record is for this charge alone, which needn't be the stable one. The fault is polar: in r²SCAN an electron's potential energy steps by −0.018 eV across it, as the height rises towards the cation face. So a positive guest lies 0.018 eV higher anywhere above the fault, until free carriers screen the step. Its energies are shifted to count from the crystal on the other side, with the repeated cell's own field taken out. Every method takes r²SCAN's step, so they agree more than they otherwise would.", "method": "r²SCAN, with plane waves and PAW, in a fixed periodic cell of 192 sites, in which the faults lie 28 Å apart and the guest 15.0 Å from its images. The learned potential PET-MAD, which knows no charge, relaxed 20 starts, with the guest or its neighbours pushed off each site. r²SCAN relaxed every atom, from each ideal site, shaken and without symmetry. The plane waves faded out smoothly about a cutoff of 360 eV, with Gaussian smearing of 0.01 eV, and energies are taken to zero width. The k-mesh was 2×2×1, shifted off Γ. The DFT code's search for lower electronic states ran on each final structure, and included magnetic ones. HSE06 and PBEsol repeated the main sites as single points on r²SCAN's structures, at 300 and 300 eV. The structures were scaled by 0.992 for PBEsol, which brings the pure host to that functional's own volume. There is no spin–orbit coupling, and no vibration or temperature. Neighbours are listed out to 3.23 Å, or to 1.22 times the nearest one's distance if that is more.", "known_errors": "No segregation energy has been checked against a measurement. Wider or longer cells moved ten guests' energies by 0.003 eV (3%) on average, and at most by 0.019. A search with about three times the starts, and harder shakes, changed one of 32 cases drawn at random by over 0.01 eV: an interstitial H, by 0.08. None of those guests had a lone pair.", "segregation_energy_on_the_site_nearest_the_fault's_middle_eV": {"r2SCAN": 0.005, "HSE06": 0.007, "PBEsol": 0.005}, "agreement": "Every method is within 0.01 of zero.", "lowest_site_near_the_fault": {"height_ang": -3.1, "segregation_energy_eV": {"r2SCAN": 0.002, "HSE06": 0.005, "PBEsol": 0.0}}, "sites": [{"height_ang": 0.45, "segregation_energy_eV": {"r2SCAN": 0.005, "HSE06": 0.007, "PBEsol": 0.005}, "r2SCAN": {"without_the_guest": {"stacking": "hexagonal", "neighbours_ang": "4 Te at 2.652", "bader_charge_e": 0.61}, "neighbours_ang": "4 Te at 2.654", "move_off_the_site_ang": 0.0, "bader_charge_e": 0.74, "gap_on_a_mesh_that_misses_the_band_edges_eV": 1.75}}, {"height_ang": -3.1, "segregation_energy_eV": {"r2SCAN": 0.002, "HSE06": 0.005, "PBEsol": 0.0}, "r2SCAN": {"without_the_guest": {"stacking": "hexagonal", "neighbours_ang": "3 Te at 2.649, 1 Te at 2.656", "bader_charge_e": 0.61}, "neighbours_ang": "4 Te at 2.655", "move_off_the_site_ang": 0.0, "bader_charge_e": 0.73, "gap_on_a_mesh_that_misses_the_band_edges_eV": 1.78}}, {"height_ang": 3.99, "segregation_energy_eV": {"r2SCAN": 0.013}, "r2SCAN": {"without_the_guest": {"stacking": "cubic", "neighbours_ang": "4 Te at 2.648", "bader_charge_e": 0.61}, "neighbours_ang": "4 Te at 2.651", "move_off_the_site_ang": 0.0, "bader_charge_e": 0.74, "gap_on_a_mesh_that_misses_the_band_edges_eV": 1.75}}, {"height_ang": 11.05, "segregation_energy_eV": {"r2SCAN": 0.018}, "r2SCAN": {"without_the_guest": {"stacking": "cubic", "neighbours_ang": "4 Te at 2.648", "bader_charge_e": 0.61}, "neighbours_ang": "4 Te at 2.652", "move_off_the_site_ang": 0.0, "bader_charge_e": 0.73, "gap_on_a_mesh_that_misses_the_band_edges_eV": 1.75}}, {"height_ang": -13.7, "role": "the reference", "stands_at_eV": 0.0, "r2SCAN": {"without_the_guest": {"stacking": "cubic", "neighbours_ang": "4 Te at 2.648", "bader_charge_e": 0.61}, "neighbours_ang": "4 Te at 2.652", "move_off_the_site_ang": 0.01, "bader_charge_e": 0.73, "gap_on_a_mesh_that_misses_the_band_edges_eV": 1.75}}], "clean_fault_r2SCAN": {"energy_mJ_per_m2": 22.3, "expansion_along_the_normal_ang": 0.034, "volume_for_each_site_ang3": 28.61}, "perfect_crystal_r2SCAN": {"space_group": "F-43m (216)", "unstrained_cell_to_which_the_indices_refer": {"a_ang": 6.114, "b_ang": 6.114, "c_ang": 6.114, "alpha": 90.0, "beta": 90.0, "gamma": 90.0}, "bulk_modulus_at_fixed_shape_and_sites_GPa": 50, "unstrained_gap_eV": 1.8}, "structures_r2SCAN": {"about": "The atoms are those nearest the guest, in Å from it, with z along the fault's normal.", "cell_ang": [[12.97, -7.488, 0.0], [0.0, 14.977, 0.0], [0.0, 0.0, 28.275]], "at_a_height_of_0.45_ang": ["Ga 0.000 0.000 0.000", "Te -2.163 -1.249 -0.893", "Te 0.000 2.498 -0.893", "Te 2.163 -1.249 -0.893", "Te 0.001 0.000 2.657", "Zn -4.352 0.035 0.026", "Zn 2.206 3.752 0.027", "Zn 4.352 0.035 0.027", "Zn -2.146 -3.787 0.027", "Zn 2.146 -3.787 0.027", "Zn -2.206 3.752 0.027", "Zn -2.203 -1.272 3.548", "Zn 0.001 2.545 3.548", "Zn 2.204 -1.272 3.548", "Zn 0.000 2.489 -3.601", "Zn 2.156 -1.244 -3.601", "Zn -2.155 -1.245 -3.601", "Te 0.000 0.000 -4.461"], "at_the_reference": ["Ga 0.000 0.000 0.000", "Te 0.000 0.000 2.650", "Te 2.164 1.250 -0.889", "Te -0.001 -2.500 -0.888", "Te -2.165 1.250 -0.889", "Zn 4.352 -0.034 0.022", "Zn 2.205 -3.752 0.022", "Zn 2.146 3.787 0.022", "Zn -2.206 -3.752 0.022", "Zn -4.352 -0.034 0.022", "Zn -2.147 3.786 0.022", "Zn -2.205 -1.273 3.536", "Zn 2.204 -1.272 3.536", "Zn 0.000 2.546 3.536", "Zn 0.000 -2.479 -3.585", "Zn 2.147 1.240 -3.586", "Zn -2.148 1.240 -3.586"]}, "run_times": ["r²SCAN relaxation of the perfect crystal, in the DFT code (2 atoms): 9 s on 8 vCPUs (AMD EPYC).", "r²SCAN relaxation of a fault, with single points of it and of the perfect crystal, in the DFT code, 2 runs (16 to 28 atoms): 59 to 115 s each on 16 vCPUs (AMD EPYC).", "a search of a guest's sites and forms on the learned potential PET-MAD (192 atoms): 104 s on 16 vCPUs (AMD EPYC).", "r²SCAN runs of the wide cell without a guest, in the DFT code, 2 runs (192 atoms): 71 to 347 s each on 16 vCPUs (AMD EPYC 9755, Intel Xeon).", "r²SCAN relaxation and single point of a guest at one site, in the DFT code, 5 runs (192 atoms): 502 to 1,844 s each on 16 vCPUs (AMD EPYC, Intel Xeon).", "HSE06 single points on r²SCAN's structures, in the DFT code (192 atoms): 81 s on one H100.", "PBEsol search for the perfect crystal's volume, in the DFT code (2 atoms): 5 s on 8 vCPUs (AMD EPYC).", "PBEsol single points on r²SCAN's structures, in the DFT code, 3 runs (192 atoms): 197 to 275 s each on 16 vCPUs (AMD EPYC, AMD EPYC 9755)."]}